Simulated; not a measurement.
{"material": "Pmmn Ag₃Sn(100) on Pnma YCuS₂(100)", "family": "metals on semiconductors and insulators", "design": {"substrate": "YCuS2", "film": "Ag3Sn", "fit": 1}, "method": "One abrupt interface between two stoichiometric slabs in vacuum, at 0 K, with the film strained to the substrate. Indices are on the axes of each space group's standard setting. Each crystal was relaxed beforehand in r²SCAN+rVV10 in VASP. The learned potential PET-MAD ranked its faces and endings, and with D3 chose the arrangement, and but for magnetic metals and some other magnets set the film's thinning and inner displacements and each slab's far face, which DFT holds as they are. r²SCAN+rVV10 in our DFT code (PAW, 480 eV, dipole correction) relaxed up to 6 Å on each side of the interface, and the same atoms of each slab alone, for up to three pairs of endings. The values are those of the pair with the highest work of separation less the cost of its two cuts, which is the potential's less what the bare slabs gain in DFT. Band edges are those of the unstrained bulk crystals in HSE06, plus any spin–orbit shift from r²SCAN in VASP, lined up by the atoms' potentials in each slab's middle, and followed to the interface along any field there.", "check_against_measurements": {"summary": "The barriers were compared with published measurements on 249 pairs, whatever face was measured and with a pair's two barriers related by its measured gap, and were 0.45 eV off for electrons and 0.53 for holes (root mean square), with the largest misses on wide gaps. Their differences between two substrates under one metal beat predicting none, though for electrons only narrowly without the gaps of over 5 eV, but those between two metals on one substrate didn't: they were 0.44 eV off against 0.38, though 70% of those measured at 0.2 eV or more had the right sign. The works were compared with those of 62 pairs, mostly from liquid drops on ceramics or glass and then raised by 28% (the median by which the solid metals' calculated surface energies exceed their liquids' measured surface tensions), and were 0.76 J/m² too high on average, most of all on nitrides, SiC and diamond, and their differences were worse than predicting none (1.04 against 0.54 J/m²). The dipole is unchecked. Where two metals' barriers were calculated to differ by 0.65 eV or more, the measured difference was typically a third of that, so a ranking of metals is the calculation's, and may not hold in real contacts. The 25 electron barriers that were calculated at 0.6 eV or less, with 1.5 eV or more for holes, were 0.5 eV too low on average. About a fifth of the library was added after this comparison: most of its magnets, ordered alloys and semimetals, every crystal of over 24 atoms, and those with Pr, Nd or a noble gas. Eleven electron barriers with those metals, seven of them Cr's, were then 0.77 eV off, or 0.43 without Cr on BN, which was 2.2 eV too low. Three more were stopped unfinished.", "properties": {"electron barrier": {"bar": "missed, with an error in a change of substrate of 0.63 eV, against a bar of 0.40 and 1.31 for predicting no change", "least_change_taken_as_resolved": "0.65 eV"}, "hole barrier": {"bar": "missed, with an error in a change of substrate of 0.80 eV, against a bar of 0.40 and 1.71 for predicting no change", "least_change_taken_as_resolved": "0.8 eV"}}, "failed": {"a barrier's change between two metals on one substrate": "an error of 0.44 eV, against a bar of 0.40 and 0.38 for predicting no change", "work of separation": "an error in a change of 1.04 J/m², against a bar of 0.45 and 0.54 for predicting no change"}}, "warnings": ["Nothing tests how far the two crystals would react in time, or whether this interface could be grown. Other faces, endings or oxygen contents can give very different values."], "caution": "Some of these results are doubtful; see the notes after them.", "substrate": {"formula": "YCuS2", "space_group": "Pnma", "lattice_lengths_A": [13.398, 3.93, 6.229], "face": "(100)", "cells_in_the_ending": 1, "outer_planes_before_relaxing": "S, Y at 0.9 Å, CuS at 2.2 Å", "on_the_relaxed_bare_face": "each element's outermost atom lies at a depth of 0.0 Å for S, 1.1 Å for Y and 2.1 Å for Cu", "hse06_gap_eV": 2.65, "r2scan_rvv10_gap_without_spin_orbit_coupling_eV": 1.89, "spin_orbit_coupling_included": true, "bare_ionisation_energy_eV": 6.23, "bare_electron_affinity_eV": 3.58}, "film": {"formula": "Ag3Sn", "space_group": "Pmmn", "lattice_lengths_A": [4.764, 6.022, 5.165], "face": "(100)", "cells_in_the_ending": 1, "outer_planes_before_relaxing": "Ag₃Sn, Ag₃Sn at 2.4 Å", "on_the_relaxed_bare_face": "each element's outermost atom lies at a depth of 0.0 Å for Sn and 0.1 Å for Ag", "note": "The lattice lengths are the unstrained crystal's, and the bare levels the strained film's.", "bare_work_function_eV": 4.49}, "fit": "3 cells of Ag₃Sn(100) on 4 of YCuS₂(100), with [010] along [001], in 97.9 Å² and 156 atoms; the film is strained by +3.5% and +1.5% in the plane and −2.3% along its normal", "values": {"electron_barrier_eV": 0.85, "hole_barrier_eV": 1.8, "work_of_separation_J_per_m2": 0.84, "shortest_distance_across_A": 2.49, "interface_dipole_eV": 0.07}, "standard_errors": {}, "definitions": {"electron_barrier_eV": "The substrate's conduction edge less the Fermi level.", "hole_barrier_eV": "The Fermi level less the substrate's valence edge.", "work_of_separation_J_per_m2": "The energy to part the interface into two relaxed slabs, with the film still strained.", "shortest_distance_across_A": "The shortest distance between an atom of the substrate and one of the film.", "interface_dipole_eV": "How far joining raises the film's levels against the substrate's, from where a common vacuum level puts them."}, "search": ["the learned potential PET-MAD, with D3's dispersion, relaxed 32 placings, and has a work of separation of 0.94 J/m² for this one", "YCuS₂ ends, before relaxing and in one cell of its face, in S, Y at 0.9 Å, CuS at 2.2 Å", "Ag₃Sn ends, before relaxing and in one cell of its face, in Ag₃Sn, Ag₃Sn at 2.4 Å"], "other_endings": [], "bonding": "shortest distance across 2.49 Å (Ag–S, the film's atom first); contacts within 1.17 times their covalent radii and 0.7 Å of both atoms' shortest: Ag–S 7.1 per nm² at 2.49–2.86 Å, Ag–Y 2.0 per nm² at 3.14–3.16 Å, Sn–Y 4.1 per nm² at 3.26–3.72 Å", "structure": {"cell_A": [[0.0, 6.229, 0.0], [-15.72, 0.0, 0.0], [0.0, 0.0, 44.8]], "symbols": "S Y Cu S S Cu Y S S Y Cu S S Cu Y S S Y Cu S S Cu Y S S Y Cu S S Cu Y S S Y Cu S S Cu Y S S Y Cu S S Cu Y S S Y Cu S S Cu Y S S Y Cu S S Cu Y S S Y Cu S S Cu Y S S Y Cu S S Cu Y S S Y Cu S S Cu Y S S Y Cu S S Cu Y S Ag Ag Ag Sn Ag Ag Ag Sn Ag Ag Ag Sn Ag Ag Ag Sn Ag Ag Ag Sn Ag Ag Ag Sn Ag Ag Ag Sn Ag Ag Ag Sn Ag Ag Ag Sn Ag Ag Ag Sn Ag Ag Ag Sn Ag Ag Ag Sn Ag Ag Ag Sn Ag Ag Ag Sn Ag Ag Ag Sn", "substrate_atoms": 96, "positions_from_the_learned_potential_A": [[-8.84, 4.71, 7.22], [-10.8, 6.04, 8.28], [-8.83, 3.86, 9.33], [-8.84, 1.51, 9.43], [-10.81, 4.64, 10.54], [-10.81, 2.31, 10.55], [-8.84, 6.21, 11.76], [-10.81, 1.49, 12.7], [-8.84, 4.61, 13.93], [-10.81, 3.09, 14.87], [-8.84, 5.46, 16.04], [-8.84, 1.57, 16.15], [-10.81, 4.66, 17.17], [-10.81, 0.77, 17.28], [-8.84, 3.14, 18.45], [-10.81, 1.62, 19.39], [-8.84, 4.74, 20.63], [-10.8, 0.03, 21.53], [-8.86, 3.93, 22.76], [-8.85, 1.57, 22.85], [-10.81, 4.73, 23.91], [-10.84, 2.38, 23.9], [-8.89, 0.07, 25.16], [-10.93, 1.63, 26.07], [-4.91, 4.71, 7.22], [-6.87, 6.04, 8.28], [-4.9, 3.86, 9.33], [-4.91, 1.51, 9.43], [-6.88, 4.64, 10.54], [-6.88, 2.31, 10.55], [-4.91, 6.21, 11.76], [-6.88, 1.49, 12.7], [-4.91, 4.61, 13.93], [-6.88, 3.09, 14.87], [-4.91, 5.46, 16.04], [-4.91, 1.57, 16.15], [-6.88, 4.66, 17.17], [-6.88, 0.77, 17.28], [-4.91, 3.14, 18.45], [-6.88, 1.62, 19.39], [-4.91, 4.74, 20.63], [-6.88, 0.04, 21.55], [-4.91, 3.93, 22.77], [-4.9, 1.57, 22.85], [-6.88, 4.76, 23.95], [-6.88, 2.41, 23.84], [-4.88, 0.08, 25.16], [-6.89, 1.65, 26.01], [-0.98, 4.71, 7.22], [-2.94, 6.04, 8.28], [-0.97, 3.86, 9.33], [-0.98, 1.51, 9.43], [-2.95, 4.64, 10.54], [-2.95, 2.31, 10.55], [-0.98, 6.21, 11.76], [-2.95, 1.49, 12.7], [-0.98, 4.61, 13.93], [-2.95, 3.09, 14.87], [-0.98, 5.46, 16.04], [-0.98, 1.57, 16.15], [-2.95, 4.66, 17.17], [-2.95, 0.77, 17.28], [-0.98, 3.14, 18.45], [-2.95, 1.62, 19.39], [-0.98, 4.74, 20.63], [-2.95, 0.03, 21.53], [-1.02, 3.92, 22.74], [-1.01, 1.56, 22.76], [-2.95, 4.73, 23.91], [-2.94, 2.39, 23.9], [-0.92, 0.04, 25.05], [-2.83, 1.63, 26.06], [-12.77, 4.71, 7.22], [-14.73, 6.04, 8.28], [-12.76, 3.86, 9.33], [-12.77, 1.51, 9.43], [-14.74, 4.64, 10.54], [-14.74, 2.31, 10.55], [-12.77, 6.21, 11.76], [-14.74, 1.49, 12.7], [-12.77, 4.61, 13.93], [-14.74, 3.09, 14.87], [-12.77, 5.46, 16.04], [-12.77, 1.57, 16.15], [-14.74, 4.66, 17.17], [-14.74, 0.77, 17.28], [-12.77, 3.14, 18.45], [-14.74, 1.62, 19.39], [-12.77, 4.74, 20.63], [-14.74, 0.03, 21.5], [-12.74, 3.91, 22.74], [-12.74, 1.56, 22.76], [-14.74, 4.72, 23.81], [-14.74, 2.4, 23.65], [-12.84, 0.04, 25.05], [-14.74, 1.69, 25.79], [-9.52, 1.65, 37.29], [-12.07, 3.26, 37.31], [-12.07, 0.04, 37.3], [-9.5, 4.77, 37.58], [-12.96, 4.77, 35.02], [-10.3, 3.27, 35.03], [-10.3, 0.03, 35.03], [-12.88, 1.65, 35.04], [-9.48, 1.65, 32.7], [-12.06, 3.21, 32.7], [-12.06, 0.09, 32.7], [-9.48, 4.76, 32.69], [-12.97, 4.72, 30.38], [-10.33, 3.28, 30.34], [-10.29, 0.06, 30.37], [-12.83, 1.65, 30.37], [-9.39, 1.68, 28.2], [-12.09, 3.32, 27.97], [-12.06, 6.18, 28.12], [-9.45, 4.74, 27.96], [-14.76, 1.65, 37.29], [-1.59, 3.26, 37.31], [-1.59, 0.04, 37.3], [-14.74, 4.77, 37.58], [-2.48, 4.77, 35.02], [-15.54, 3.27, 35.03], [-15.54, 0.03, 35.03], [-2.4, 1.65, 35.04], [-14.72, 1.65, 32.7], [-1.58, 3.21, 32.7], [-1.58, 0.09, 32.7], [-14.72, 4.76, 32.69], [-2.49, 4.74, 30.39], [-15.58, 3.31, 30.35], [-15.51, 0.05, 30.37], [-2.36, 1.66, 30.39], [-14.69, 1.71, 28.25], [-1.59, 3.3, 27.99], [-1.61, 6.2, 28.14], [-14.75, 4.79, 27.81], [-4.28, 1.65, 37.29], [-6.83, 3.26, 37.31], [-6.83, 0.04, 37.3], [-4.26, 4.77, 37.58], [-7.72, 4.77, 35.02], [-5.06, 3.27, 35.03], [-5.06, 0.03, 35.03], [-7.64, 1.65, 35.04], [-4.24, 1.65, 32.7], [-6.82, 3.21, 32.7], [-6.82, 0.09, 32.7], [-4.24, 4.76, 32.69], [-7.69, 4.75, 30.38], [-5.1, 3.25, 30.36], [-5.06, 0.06, 30.37], [-7.63, 1.64, 30.39], [-4.32, 1.67, 28.19], [-6.84, 3.3, 28.02], [-6.82, 6.2, 28.07], [-4.27, 4.73, 27.97]], "relaxed_positions_A": [[-8.84, 4.71, 7.22], [-10.8, 6.04, 8.28], [-8.83, 3.86, 9.33], [-8.84, 1.51, 9.43], [-10.81, 4.64, 10.54], [-10.81, 2.31, 10.55], [-8.84, 6.21, 11.76], [-10.81, 1.49, 12.7], [-8.84, 4.61, 13.93], [-10.81, 3.09, 14.87], [-8.84, 5.46, 16.04], [-8.84, 1.57, 16.15], [-10.81, 4.66, 17.17], [-10.81, 0.77, 17.28], [-8.84, 3.14, 18.45], [-10.81, 1.62, 19.39], [-8.84, 4.74, 20.63], [-10.8, 0.02, 21.56], [-8.84, 3.92, 22.77], [-8.85, 1.57, 22.84], [-10.8, 4.73, 23.9], [-10.82, 2.38, 23.87], [-8.89, 0.08, 25.23], [-10.92, 1.65, 26.03], [-4.91, 4.71, 7.22], [-6.87, 6.04, 8.28], [-4.9, 3.86, 9.33], [-4.91, 1.51, 9.43], [-6.88, 4.64, 10.54], [-6.88, 2.31, 10.55], [-4.91, 6.21, 11.76], [-6.88, 1.49, 12.7], [-4.91, 4.61, 13.93], [-6.88, 3.09, 14.87], [-4.91, 5.46, 16.04], [-4.91, 1.57, 16.15], [-6.88, 4.66, 17.17], [-6.88, 0.77, 17.28], [-4.91, 3.14, 18.45], [-6.88, 1.62, 19.39], [-4.91, 4.74, 20.63], [-6.88, 0.03, 21.59], [-4.92, 3.92, 22.77], [-4.9, 1.57, 22.85], [-6.88, 4.76, 23.94], [-6.88, 2.42, 23.82], [-4.87, 0.09, 25.24], [-6.89, 1.67, 25.99], [-0.98, 4.71, 7.22], [-2.94, 6.04, 8.28], [-0.97, 3.86, 9.33], [-0.98, 1.51, 9.43], [-2.95, 4.64, 10.54], [-2.95, 2.31, 10.55], [-0.98, 6.21, 11.76], [-2.95, 1.49, 12.7], [-0.98, 4.61, 13.93], [-2.95, 3.09, 14.87], [-0.98, 5.46, 16.04], [-0.98, 1.57, 16.15], [-2.95, 4.66, 17.17], [-2.95, 0.77, 17.28], [-0.98, 3.14, 18.45], [-2.95, 1.62, 19.39], [-0.98, 4.74, 20.63], [-2.96, 0.02, 21.56], [-1.02, 3.91, 22.75], [-1.01, 1.56, 22.77], [-2.95, 4.73, 23.91], [-2.93, 2.39, 23.89], [-0.92, 0.03, 25.12], [-2.83, 1.65, 26.05], [-12.77, 4.71, 7.22], [-14.73, 6.04, 8.28], [-12.76, 3.86, 9.33], [-12.77, 1.51, 9.43], [-14.74, 4.64, 10.54], [-14.74, 2.31, 10.55], [-12.77, 6.21, 11.76], [-14.74, 1.49, 12.7], [-12.77, 4.61, 13.93], [-14.74, 3.09, 14.87], [-12.77, 5.46, 16.04], [-12.77, 1.57, 16.15], [-14.74, 4.66, 17.17], [-14.74, 0.77, 17.28], [-12.77, 3.14, 18.45], [-14.74, 1.62, 19.39], [-12.77, 4.74, 20.63], [-14.74, 0.03, 21.53], [-12.73, 3.91, 22.75], [-12.75, 1.56, 22.75], [-14.74, 4.73, 23.83], [-14.73, 2.42, 23.65], [-12.83, 0.04, 25.1], [-14.73, 1.69, 25.78], [-9.5, 1.67, 37.33], [-12.06, 3.28, 37.34], [-12.06, 0.06, 37.34], [-9.48, 4.79, 37.61], [-12.95, 4.78, 35.06], [-10.29, 3.29, 35.07], [-10.28, 0.05, 35.07], [-12.87, 1.67, 35.07], [-9.46, 1.67, 32.73], [-12.05, 3.22, 32.73], [-12.05, 0.1, 32.73], [-9.47, 4.78, 32.73], [-12.97, 4.72, 30.44], [-10.34, 3.29, 30.4], [-10.31, 0.07, 30.42], [-12.83, 1.67, 30.41], [-9.44, 1.69, 28.24], [-12.07, 3.32, 28.04], [-12.09, 6.18, 28.17], [-9.45, 4.77, 28.05], [-14.74, 1.67, 37.33], [-1.58, 3.28, 37.34], [-1.58, 0.06, 37.34], [-14.72, 4.79, 37.61], [-2.47, 4.78, 35.06], [-15.53, 3.29, 35.07], [-15.52, 0.05, 35.07], [-2.39, 1.67, 35.07], [-14.7, 1.67, 32.73], [-1.57, 3.22, 32.73], [-1.57, 0.1, 32.73], [-14.71, 4.78, 32.73], [-2.5, 4.75, 30.43], [-15.61, 3.32, 30.38], [-15.51, 0.09, 30.42], [-2.36, 1.67, 30.43], [-14.7, 1.74, 28.27], [-1.62, 3.32, 28.03], [-1.59, 6.2, 28.19], [-14.75, 4.82, 27.93], [-4.26, 1.67, 37.33], [-6.82, 3.28, 37.34], [-6.82, 0.06, 37.34], [-4.24, 4.79, 37.61], [-7.71, 4.78, 35.06], [-5.05, 3.29, 35.07], [-5.04, 0.05, 35.07], [-7.63, 1.67, 35.07], [-4.22, 1.67, 32.73], [-6.81, 3.22, 32.73], [-6.81, 0.1, 32.73], [-4.23, 4.78, 32.73], [-7.68, 4.77, 30.42], [-5.12, 3.27, 30.4], [-5.08, 0.07, 30.41], [-7.61, 1.65, 30.44], [-4.32, 1.68, 28.23], [-6.85, 3.32, 28.05], [-6.83, 6.23, 28.08], [-4.27, 4.75, 28.05]], "largest_force_eV_per_A": 0.042}, "notes_on_the_results": {"known_limit": "Against measurements of liquid metals on crystals with a gap, this method's works of separation did worse than predicting no change. They are those of ideal, clean faces, and can be many times the measured ones, above all on diamond, SiC and nitrides. "}, "run_times": ["structure search with the learned potential PET-MAD and D3 (156 atoms): 210 s on 16 vCPUs (AMD EPYC).", "r²SCAN+rVV10 potentials and edges of a bulk crystal in our DFT code (16 atoms): 5 s on 16 vCPUs (AMD EPYC).", "HSE06 band edges of a bulk crystal in our DFT code (16 atoms): 10 s on 16 vCPUs (AMD EPYC).", "r²SCAN+rVV10 relaxation of a slab in our DFT code, 3 runs (60 to 156 atoms): 136 to 960 s each on 16 vCPUs (AMD EPYC).", "r²SCAN+rVV10 single point of a slab in our DFT code, 3 runs (60 to 156 atoms): 58 to 354 s each on 16 vCPUs (AMD EPYC)."]}